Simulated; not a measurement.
{"series": "Wet etching by HF₂⁻ with NH₄⁺, with 3 further water molecules: MH with three M′H₃ groups, one of which leaves", "what_changes": "the elements M and M′", "about": "These values are gathered from the members' own records, and the series may have further members that aren't given here. A pair of members is compared in the methods that have both. The methods disagree on it if two put it in opposite orders, each by more than any stated margin, and it's otherwise too close to tell if one is within that margin. Signs are counted likewise. A percentage is null where the mean size is within the margin. Agreement between methods doesn't show that they're right.", "quantities": [{"quantity": "the free-energy barrier at 25 °C, in kJ/mol, as the largest rise from the separate reactants, their complex or an intermediate", "methods_and_checks": ["Each cluster is a free molecule, whose name gives the bond that breaks after a dash, or as atoms 1 and 2 of its SMILES, and one step's rate isn't a film's etch rate. The functionals' values are def2-TZVPD single points by PySCF 2.15.1, in SMD water unless another continuum is named, on B3LYP-D4's structures, which a learned potential proposed, and with B3LYP-D4's vibrations. Any CCSD(T) is Psi4 1.11's DLPNO, with MP2's correction to the basis limit and ωB97M-V's solvation. The separate reactants are the cluster alone, and the etchant with its waters, each at 1 mol/L but for water, which is pure. Every method's barrier is along the path whose top is the lowest found by ωB97M-V, though it may start from a minimum beside that path, and every method's highest free energy is on that same path, which needn't be the lowest by the other methods. These calculations missed their check against measurements. ωB97M-V's barriers are 13 kJ/mol (17%) off on average for molecules in water, and order 49 of 53 clearly different pairs rightly, but its differences are about as far off as the measured ones are large. Against films' etch rates it's 27 kJ/mol (30%) off for Si, Ge and their compounds, and 44 (54%) too low for metals' oxides. It orders only 24 of 35 clear pairs of films rightly, and wrongly makes nitride faster than silica in dilute HF, and Ge slower than Si in H₂O₂.", "The etchant's parts start together, and the cost of bringing them together from a dilute bath is left out."], "members": [{"member": "SiH(SiH₃)₂–SiH₃", "note": "Associative. Its zero leaves out the coming together of HF₂⁻ and NH₄⁺ from a dilute bath, whose free energy is +11 kJ/mol by ωB97M-V at 1 mol/L, from three waters round each.", "ωB97M-V": 122.9, "PBE0-D3(BJ)": 127.6, "r²SCAN-D4": 120.6, "LC-ωPBE-D3(BJ)": 134.2, "ωB97M-V in C-PCM": 131.5}, {"member": "SiH(GeH₃)₂–GeH₃", "note": "Associative. Its zero leaves out the coming together of HF₂⁻ and NH₄⁺ from a dilute bath, whose free energy is +11 kJ/mol by ωB97M-V at 1 mol/L, from three waters round each.", "ωB97M-V": 95.8, "PBE0-D3(BJ)": 104.3, "r²SCAN-D4": 98.2, "LC-ωPBE-D3(BJ)": 117.3, "ωB97M-V in C-PCM": 100.1}, {"member": "GeH(SiH₃)₂–SiH₃", "note": "Direct. Its zero leaves out the coming together of HF₂⁻ and NH₄⁺ from a dilute bath, whose free energy is +11 kJ/mol by ωB97M-V at 1 mol/L, from three waters round each.", "ωB97M-V": 175.0, "PBE0-D3(BJ)": 180.0, "r²SCAN-D4": 173.2, "LC-ωPBE-D3(BJ)": 186.0, "ωB97M-V in C-PCM": 182.1}, {"member": "GeH(GeH₃)₂–GeH₃", "note": "Direct. Its zero leaves out the coming together of HF₂⁻ and NH₄⁺ from a dilute bath, whose free energy is +11 kJ/mol by ωB97M-V at 1 mol/L, from three waters round each. Its record lists a doubt.", "ωB97M-V": 156.6, "PBE0-D3(BJ)": 163.6, "r²SCAN-D4": 157.9, "LC-ωPBE-D3(BJ)": 174.5, "ωB97M-V in C-PCM": 169.3}], "agreement": {"margin": 4.0, "all methods": {"on_each_member's_sign": {"agree": 4, "disagree": 0}, "on_each_pair's_order": {"agree": 6, "disagree": 0}}, "PBE0-D3(BJ) against ωB97M-V": {"on_each_member's_sign": {"agree": 4, "disagree": 0}, "on_each_pair's_order": {"agree": 6, "disagree": 0}, "mean_difference": 6.3, "mean_absolute_difference_as_percent_of_the_mean_size": 4.6, "mean_absolute_difference_in_changes_between_members_as_percent_of_their_mean_size": 4.9}, "r²SCAN-D4 against ωB97M-V": {"on_each_member's_sign": {"agree": 4, "disagree": 0}, "on_each_pair's_order": {"agree": 6, "disagree": 0}, "mean_difference": -0.1, "mean_absolute_difference_as_percent_of_the_mean_size": 1.4, "mean_absolute_difference_in_changes_between_members_as_percent_of_their_mean_size": 6.3}, "LC-ωPBE-D3(BJ) against ωB97M-V": {"on_each_member's_sign": {"agree": 4, "disagree": 0}, "on_each_pair's_order": {"agree": 6, "disagree": 0}, "mean_difference": 15.4, "mean_absolute_difference_as_percent_of_the_mean_size": 11.2, "mean_absolute_difference_in_changes_between_members_as_percent_of_their_mean_size": 14.0}, "ωB97M-V in C-PCM against ωB97M-V": {"on_each_member's_sign": {"agree": 4, "disagree": 0}, "on_each_pair's_order": {"agree": 6, "disagree": 0}, "mean_difference": 8.18, "mean_absolute_difference_as_percent_of_the_mean_size": 5.9, "mean_absolute_difference_in_changes_between_members_as_percent_of_their_mean_size": 9.8}}}, {"quantity": "the path's highest free energy above the separate reactants at 25 °C, in kJ/mol", "methods_and_checks": ["Each cluster is a free molecule, whose name gives the bond that breaks after a dash, or as atoms 1 and 2 of its SMILES, and one step's rate isn't a film's etch rate. The functionals' values are def2-TZVPD single points by PySCF 2.15.1, in SMD water unless another continuum is named, on B3LYP-D4's structures, which a learned potential proposed, and with B3LYP-D4's vibrations. Any CCSD(T) is Psi4 1.11's DLPNO, with MP2's correction to the basis limit and ωB97M-V's solvation. The separate reactants are the cluster alone, and the etchant with its waters, each at 1 mol/L but for water, which is pure. Every method's barrier is along the path whose top is the lowest found by ωB97M-V, though it may start from a minimum beside that path, and every method's highest free energy is on that same path, which needn't be the lowest by the other methods. These calculations missed their check against measurements. ωB97M-V's barriers are 13 kJ/mol (17%) off on average for molecules in water, and order 49 of 53 clearly different pairs rightly, but its differences are about as far off as the measured ones are large. Against films' etch rates it's 27 kJ/mol (30%) off for Si, Ge and their compounds, and 44 (54%) too low for metals' oxides. It orders only 24 of 35 clear pairs of films rightly, and wrongly makes nitride faster than silica in dilute HF, and Ge slower than Si in H₂O₂.", "The etchant's parts start together, and the cost of bringing them together from a dilute bath is left out."], "members": [{"member": "SiH(SiH₃)₂–SiH₃", "ωB97M-V": 122.9, "PBE0-D3(BJ)": 127.6, "r²SCAN-D4": 120.6, "LC-ωPBE-D3(BJ)": 134.2, "ωB97M-V in C-PCM": 131.5}, {"member": "SiH(GeH₃)₂–GeH₃", "ωB97M-V": 95.8, "PBE0-D3(BJ)": 104.3, "r²SCAN-D4": 98.2, "LC-ωPBE-D3(BJ)": 117.3, "ωB97M-V in C-PCM": 100.1}, {"member": "GeH(SiH₃)₂–SiH₃", "ωB97M-V": 175.0, "PBE0-D3(BJ)": 180.0, "r²SCAN-D4": 173.2, "LC-ωPBE-D3(BJ)": 186.0, "ωB97M-V in C-PCM": 182.1}, {"member": "GeH(GeH₃)₂–GeH₃", "ωB97M-V": 156.6, "PBE0-D3(BJ)": 163.6, "r²SCAN-D4": 157.9, "LC-ωPBE-D3(BJ)": 174.5, "ωB97M-V in C-PCM": 169.3}], "agreement": {"margin": 4.0, "all methods": {"on_each_member's_sign": {"agree": 4, "disagree": 0}, "on_each_pair's_order": {"agree": 6, "disagree": 0}}, "PBE0-D3(BJ) against ωB97M-V": {"on_each_member's_sign": {"agree": 4, "disagree": 0}, "on_each_pair's_order": {"agree": 6, "disagree": 0}, "mean_difference": 6.3, "mean_absolute_difference_as_percent_of_the_mean_size": 4.6, "mean_absolute_difference_in_changes_between_members_as_percent_of_their_mean_size": 4.9}, "r²SCAN-D4 against ωB97M-V": {"on_each_member's_sign": {"agree": 4, "disagree": 0}, "on_each_pair's_order": {"agree": 6, "disagree": 0}, "mean_difference": -0.1, "mean_absolute_difference_as_percent_of_the_mean_size": 1.4, "mean_absolute_difference_in_changes_between_members_as_percent_of_their_mean_size": 6.3}, "LC-ωPBE-D3(BJ) against ωB97M-V": {"on_each_member's_sign": {"agree": 4, "disagree": 0}, "on_each_pair's_order": {"agree": 6, "disagree": 0}, "mean_difference": 15.4, "mean_absolute_difference_as_percent_of_the_mean_size": 11.2, "mean_absolute_difference_in_changes_between_members_as_percent_of_their_mean_size": 14.0}, "ωB97M-V in C-PCM against ωB97M-V": {"on_each_member's_sign": {"agree": 4, "disagree": 0}, "on_each_pair's_order": {"agree": 6, "disagree": 0}, "mean_difference": 8.18, "mean_absolute_difference_as_percent_of_the_mean_size": 5.9, "mean_absolute_difference_in_changes_between_members_as_percent_of_their_mean_size": 9.8}}}]}